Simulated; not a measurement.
{"formula": "K3GdV2O8", "space_group": "P2_1/m", "property": "refractive index and optical absorption", "method": {"name": "r²SCAN by independent particles, moved to HSE06's gap, without excitons, local fields, phonons or spin–orbit coupling", "program": "dft", "known_error": "We have no test on magnets, and in our tests on 54 other crystals with direct gaps over 1.2 eV, it missed the refractive index measured below the gap by 3% on average."}, "notes": ["In a magnet one shift for all transitions is crude, and those within an ion's own shell, which colour many such crystals, are missing. r²SCAN misplaces the f levels of Gd, so the transitions from or to them are unreliable.", "The onsets share the error of HSE06's gap. In our tests on 35 oxides of early transition metals to which it gave over 4 eV, HSE06's gap was always wider than the measured one, mostly an edge of absorption, by 1.0 eV on average.", "Coordinates of k are in the reciprocal axes of the conventional cell.", "The remaining notes are on the crystal's structure and ground state.", "In a wide-gap oxide of Ti, V, Nb, Ta, Mo or W, the gap in r²SCAN is typically 0 to 15% below the measured edge of absorption, by our tests.", "r²SCAN can choose the wrong magnetic order, or give one to a crystal that really has none."], "caution": "The crystal's structure or ground state is in some doubt; see the notes after the results.", "values": {"refractive_index_at_long_wavelengths": 1.86, "electronic_permittivity": 3.47, "refractive_index_at_589_nm": 1.9, "refractive_index_at_589_nm_by_polarisation": {"along b": 1.9, "at 16° from a": 1.9, "at 16° from c": 1.92}, "birefringence_at_long_wavelengths": 0.02, "birefringence_at_589_nm": 0.021, "abbe_number": 31, "onset_of_direct_absorption_at_1_per_μm_eV": 5.3, "onset_above_band_gap_eV": 0.07, "onset_of_direct_absorption_at_10_per_μm_eV": 5.42, "direct_absorption_at_589_nm_per_μm": 0, "efficiency_of_an_ideal_solar_cell_0.5_μm_thick_by_direct_absorption_percent": 0.0}, "structure": {"cell": {"a": 7.499, "b": 5.91, "c": 9.796, "beta": 90.73}, "sites": [["K", "2e", -0.0027, 0.25, 0.3085], ["K", "2e", 0.1351, 0.25, 0.9163], ["K", "2e", 0.6886, 0.25, 0.5801], ["Gd", "2e", 0.4917, 0.25, 0.2112], ["V", "2e", 0.2622, 0.25, 0.5898], ["V", "2e", 0.6881, 0.25, 0.9244], ["O", "2e", 0.0391, 0.25, 0.5948], ["O", "2e", 0.3326, 0.25, 0.4237], ["O", "2e", 0.4701, 0.25, -0.0337], ["O", "2e", 0.7952, 0.25, 0.079], ["O", "4f", 0.2602, 0.5123, 0.1685], ["O", "4f", 0.3416, 0.0116, 0.6718]], "relaxed_in": "r²SCAN", "starting_structure": "a guess, made by putting other elements into another crystal's structure, and relaxing or resizing it with learned potentials"}, "ground_state": {"method": "r²SCAN", "program": "dft", "energy_above_hull_meV_per_atom": 0, "magnetic_order": "ferromagnetic", "kind_of_order_is_decided_in_this_method": false}, "notes_on_the_results": {"notes": ["Every transition is moved up by 1.20 eV, which makes the least direct gap 5.29 eV, as in HSE06. The band gap in HSE06 is 5.23 eV, and without phonons nothing is absorbed between the two.", "The transition across r²SCAN's least direct gap, at a point near k = (0.5, 0, −0.17), is weak: its Kane energy 2|p|²/m is 0.08 eV, as a mean over polarisations. The first transition at that point whose mean Kane energy is 1 eV or more lies 0.28 eV higher.", "The polarisations' onsets lie close together: their spread, from where one reaches 1 per μm to where all do, is 0.08 eV.", "Up to 12 eV, the mean ε₂, smoothed by 0.1 eV, has peaks of 4.7 at 5.9 eV, 4.1 at 7.3 eV and 4.4 at 8.4 eV.", "The remaining notes are on the crystal's structure and ground state.", "The crystal's relaxation moved far from the starting structure.", "The magnetic order is undecided, since the lowest states are too close to rank with confidence."]}, "run_times": {"this_property": ["HSE06 single point with band energies (28 atoms, 18 k-points, bands at 8 k-points, spin-polarised): 2.0 min on 16 vCPUs (Intel Xeon).", "r²SCAN single point with independent-particle optics (28 atoms, 90 k-points, 45-point k-mesh for the optics, 260 bands, k·p interpolation between the k-points, spin-polarised): 63 s on 16 vCPUs (AMD EPYC).", "r²SCAN single point with independent-particle optics (28 atoms, 90 k-points, 1 k-point for the optics, 95 empty bands, spin-polarised): 55 s on 16 vCPUs (AMD EPYC).", "Together these used 64 vCPU-minutes."]}}